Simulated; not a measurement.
{"formula": "YRh2Si", "space_group": "Cmcm", "property": "plasma frequency and Fermi velocity", "method": {"name": "r²SCAN", "program": "The DFT code and BoltzTraP2 26.3.1", "known_error": "In our tests on 28 metals, its plasma frequencies missed the measured ones by 13% in the median and were mostly too high, most of all in the magnets Fe and FeSn, at 1.7 and 2.6 times the measured."}, "notes": ["BoltzTraP2 interpolated the bands from 265 irreducible k-points. The sums over the Fermi surface are at 300 K, without spin–orbit coupling. The plasma frequency is Drude's, unscreened. All electrons are taken to have one mean free path λ, which isn't calculated. Correlations that make electrons heavier are left out."], "values": {"plasma_frequency_eV": 3.46, "rms_fermi_velocity_1e5_m_per_s": 4.48, "resistivity_times_mean_free_path_1e-16_ohm_m2": 19.7, "lowest_plasma_frequency_eV": 2.97, "highest_plasma_frequency_eV": 3.76, "resistivity_times_mean_free_path_along_best_axis_1e-16_ohm_m2": 17.0, "resistivity_times_mean_free_path_along_worst_axis_1e-16_ohm_m2": 24.9}, "structure": {"cell": {"a": 3.986, "b": 17.412, "c": 4.044}, "sites": [["Y", "4c", 0, 0.0979, 0.25], ["Rh", "4c", 0, 0.455, 0.25], ["Rh", "4c", 0, 0.7498, 0.25], ["Si", "4c", 0, 0.3228, 0.25]], "relaxed_in": "r²SCAN", "starting_structure": "a guess, made by putting other elements into another crystal's structure, and relaxing or resizing it with learned potentials"}, "ground_state": {"method": "r²SCAN", "program": "dft", "energy_above_hull_meV_per_atom": 0, "magnetic_order": "none"}, "notes_on_the_results": {"notes": ["The plasma frequency is 3.76 eV along c, 3.59 along b and 2.97 along a, with a root mean square of 3.46. On their own k-mesh, these sums have 0.40 states per eV and atom at the Fermi level.", "The resistivity times λ is 17.0 × 10⁻¹⁶ Ω m² along c, 18.6 along b and 24.9 along a, with a harmonic mean of 19.7."]}, "run_times": {"this_property": ["r²SCAN single point with band energies (8 atoms, 360 k-points, bands at 112 k-points): 19 s on 4 vCPUs (AMD EPYC).", "r²SCAN single point with band energies, 2 runs (8 atoms, 360 k-points): 7 s (bands at 320 k-points) and 9 s (bands at 265 k-points) on 16 vCPUs (AMD EPYC).", "BoltzTraP2, band interpolation and Boltzmann transport, 2 runs (8 atoms, 6 bands): 6 s (265 irreducible k-points) and 8 s (112 irreducible k-points) on 4 vCPUs (AMD EPYC).", "Together these used 6.5 vCPU-minutes."]}}